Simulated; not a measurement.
{"formula": "ZrAs2O7", "space_group": "Pnnm", "property": "orbital make-up of the electronic states", "method": {"name": "r²SCAN, with Löwdin's projections of the states", "program": "our DFT code", "known_error": "In our tests on 61 crystals, our DFT code and VASP agreed within 0.05 eV on a centre and 1 point on a share nine times in ten, but another choice of orbitals often changes a share by 10 to 60% of itself, and typically moves a centre by 0.1 eV, or by 0.3 for an early metal's d and 0.7 for a metal's p."}, "notes": ["Our DFT code projects the states on free atoms' orbitals, made orthogonal by Löwdin's method, and our own script averages over energy, so counts and shares are approximate.", "A shell's centre is the mean energy of the middle 80% of its filled states, over all its element's atoms, and its marks are the means around their 10% and 90% points. Its count includes its share of the bonds, so a formally empty shell has one too.", "What a shell has below the lowest energy that is counted, as in the 2s bands of N, O and F, is left out, so its count can be short.", "Energies are from the valence-band top, and states are counted down to −12 eV, or −17 for As 4s. A shell may have gaps between its marks, so its centre is a mean and needn't be a level. Weight in a distant band can pull a mark far out, and the centre too.", "The shares of the highest filled and the lowest empty state are means over any states that are degenerate with them. Those within 0.3 eV can differ, since a flatter band nearby can outweigh that state.", "The rest of the states lies in shells that aren't named, such as most elements' outer s, or in no orbital, as between the atoms. Most metals' empty p shells aren't projected on, so their neighbours' counts and shares take in part of that weight.", "The remaining notes are on the crystal's structure and ground state.", "The gap in r²SCAN is typically 20 to 30% too narrow, by our tests."], "structure": {"cell": {"a": 7.122, "b": 8.847, "c": 5.67}, "sites": [["Zr", "2a", 0, 0, 0], ["As", "4g", 0.1967, 0.3882, 0], ["O", "2c", 0, 0.5, 0], ["O", "4g", 0.1238, 0.2108, 0], ["O", "8h", 0.1868, 0.9297, 0.2563]], "relaxed_in": "r²SCAN", "starting_structure": "a guess, made by putting other elements into another crystal's structure, and relaxing or resizing it with learned potentials"}, "values": {"filled_shells": {"Zr 4d": {"electrons_per_atom": 1.7, "centre_eV": -3.39, "lower_mark_eV": -6.8, "upper_mark_eV": -1.5}, "As 4s": {"electrons_per_atom": 0.4, "centre_eV": -8.79, "lower_mark_eV": -10.2, "upper_mark_eV": -6.7}, "As 4p": {"electrons_per_atom": 1.1, "centre_eV": -4.73, "lower_mark_eV": -7.5, "upper_mark_eV": -1.9}, "O 2p": {"electrons_per_atom": 5.0, "centre_eV": -2.21, "lower_mark_eV": -6.0, "upper_mark_eV": -0.4}}, "shares_within_0.3_eV_of_the_valence_band_top_percent": {"O 2p": 99, "the rest": 1}, "shares_within_0.3_eV_of_the_conduction_band_bottom_percent": {"As 4s": 32, "Zr 4d": 27, "O 2p": 14, "As 4p": 6, "the rest": 21}, "shares_of_the_highest_filled_state_percent": {"O 2p": 99, "the rest": 1}, "shares_of_the_lowest_empty_state_percent": {"As 4s": 30, "Zr 4d": 30, "O 2p": 11, "As 4p": 7, "the rest": 22}}, "ground_state": {"method": "r²SCAN", "program": "our DFT code", "energy_above_hull_meV_per_atom": 42, "magnetic_order": "none"}, "notes_on_the_results": {"notes": ["The remaining notes are on the crystal's structure and ground state.", "The crystal lies 42 meV per atom above another structure of this formula, one built by analogy with a form of TiAs₂O₇, in space group P2_1/c."]}, "run_times": {"this_property": ["Our DFT code, r²SCAN single point with density of states (20 atoms, 60 k-points, 560-point k-mesh for the density of states): 30 s on 16 vCPUs (AMD EPYC)."]}}